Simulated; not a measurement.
{"series": "Pairs of B on a site of Al with a defect on a site of Al in wurtzite AlN, at the charge 0", "what_changes": "the partner", "about": "These values are gathered from the members' own records, and the series may have further members that aren't given here. A pair of members is compared in the methods that have both. The methods disagree on it if two put it in opposite orders, each by more than any stated margin, and it's otherwise too close to tell if one is within that margin. Signs are counted likewise. A percentage is null where the mean size is within the margin. Agreement between methods doesn't show that they're right.", "quantities": [{"quantity": "the relaxation volume, in Å³", "methods_and_checks": ["Plane-wave PAW DFT, from supercells' stresses, with each method on its own lattice. Against measurements, and as a share of their mean size, HSE06 missed the volumes of 12 dopants in Si, Ge, GaAs and diamond by 20% on average, the pressure shifts of 16 levels in Si, Ge, GaAs and InP by 19%, and the traceless dipoles of 6 defects in Si and diamond by 26%, with every clear sign right. Most of those levels' shifts are largely the band's own. No other host was checked, and so no oxide or nitride."], "members": [{"member": "B on a site of Al", "note": "In the search this pair lay above its separated parts at every Fermi level, so it isn't bound, and would last only while they can't move.", "HSE06": -20.5, "DD-r²SCAN": -19.9, "r²SCAN": -20.0}, {"member": "Be on a site of Al", "HSE06": -11.4, "DD-r²SCAN": -11.0, "r²SCAN": -11.3}, {"member": "Ca on a site of Al", "HSE06": 8.4, "DD-r²SCAN": 8.4, "r²SCAN": 8.2}, {"member": "Hf on a site of Al", "HSE06": -1.6, "DD-r²SCAN": -1.4, "r²SCAN": -1.4}, {"member": "Li on a site of Al", "HSE06": -5.9, "DD-r²SCAN": -5.6, "r²SCAN": -6.2}, {"member": "Mg on a site of Al", "HSE06": 0.5, "DD-r²SCAN": 0.5, "r²SCAN": 0.4}, {"member": "Sc on a site of Al", "HSE06": -3.5, "DD-r²SCAN": -3.2, "r²SCAN": -3.3}, {"member": "Si on a site of Al", "HSE06": -7.7, "DD-r²SCAN": -7.5, "r²SCAN": -7.5}, {"member": "Y on a site of Al", "HSE06": 5.6, "DD-r²SCAN": 5.9, "r²SCAN": 5.9}, {"member": "Zr on a site of Al", "HSE06": -1.2, "DD-r²SCAN": -0.7, "r²SCAN": -0.7}], "agreement": {"margin": 0.7, "all methods": {"on_each_member's_sign": {"agree": 8, "disagree": 0, "too_close_to_tell": 2}, "on_each_pair's_order": {"agree": 44, "disagree": 0, "too_close_to_tell": 1}}, "DD-r²SCAN against HSE06": {"on_each_member's_sign": {"agree": 8, "disagree": 0, "too_close_to_tell": 2}, "on_each_pair's_order": {"agree": 44, "disagree": 0, "too_close_to_tell": 1}, "mean_difference": 0.28, "mean_absolute_difference_as_percent_of_the_mean_size": 4.2, "mean_absolute_difference_in_changes_between_members_as_percent_of_their_mean_size": 2.3}, "r²SCAN against HSE06": {"on_each_member's_sign": {"agree": 8, "disagree": 0, "too_close_to_tell": 2}, "on_each_pair's_order": {"agree": 44, "disagree": 0, "too_close_to_tell": 1}, "mean_difference": 0.14, "mean_absolute_difference_as_percent_of_the_mean_size": 3.9, "mean_absolute_difference_in_changes_between_members_as_percent_of_their_mean_size": 3.3}}}]}